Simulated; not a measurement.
{"property": "nucleation of a metal on a surface: a small cluster, flat against heaped", "metal": "Mo", "atoms": 5, "substrate": "Ir(111)", "series": ["Mo clusters on Ir(111), by the number of atoms", "Clusters of 5 atoms on Ir(111), by the metal", "Clusters of 5 Mo atoms, by the substrate"], "slab": "The slab was cut from the bulk crystal, and its lowest 32 atoms are held. Its cell has 64 atoms.", "method": "Plane-wave PAW DFT, with a dipole correction, a 3×3 k-mesh and 0.15 eV of Gaussian smearing, from which the energies are extrapolated to none. r²SCAN+rVV10 (cutoff 570 eV) chose the structures. RPBE (420 eV) and PBEsol (420 eV) relaxed those again wherever they give a value, with no wider search. Each of these has its own lattice constant. In the DFT code each final energy had a search for lower electronic states with collinear spins, which doesn't try every magnetic order. There is no spin–orbit, zero-point or thermal term, and no vibrations were calculated. The free atom is in each method's lowest state, which needn't be the real atom's.", "search": "The learned potentials PET-MAD-S v1.6.0 and PET-OMat-S v1.0.0 (with D3) relaxed 200 random, grown and altered starts, and any that split or came within 4.3 Å of its periodic image was dropped. r²SCAN+rVV10 at 450 eV on a 2×2 k-mesh shifted off Γ began to relax 19 of their low structures, and went on with 5, of which 3 had the full settings. A potential also chose some of the relaxations' steps, but every structure here ends on DFT's own forces (at most 0.06 eV/Å, or 0.08 in the other relaxed methods).", "definitions": "A cluster is heaped if an atom sits on top of others, or stands over 1.2 Å above one and clearly further from the slab, so an upright one counts. Any other is called flat, and can be tilted, puckered or even three-dimensional. Either may be a saddle. One under which a bond of the slab has parted counts apart, as reacted. Reactions, alloying and defects weren't searched for. But for their difference, the energies are of the lower of flat and heaped, and a positive binding is a gain.", "known_errors": "This method missed our own marks against measurements. In r²SCAN+rVV10, dimers' binding on metals had a median error of 47% (0.09 eV; always guessing the measured median gives 34%), too strong in 6 of 14, with the right sign in 10 of 11 changes over 0.1 eV. Lone atoms' binding, nearly all on metals, had a median error of 26% (0.53 eV; always guessing the measured median gives 15%), too strong in 21 of 26, with the right sign in 48 of 62 changes over 0.1 eV. Whether the flat cluster of six is the lower gave the observed wetting in 50 of 59 pairs, and wrongly said 'wets' in 9 and 'does not wet' in 0, while guessing that metals alone are wetted gets 50. No nitride, silica or passivated face was among these. A search of twice the effort from another seed, on 25 random pairs of this sort, ended over 0.1 eV lower for 8 of 129 structures and as much higher for 1 (by at most 1.2 eV, or 11% of that one's binding against free atoms). It found 6 forms that the first hadn't, and missed 3. With a denser mesh (and a metal one layer thicker) or a wider sheet, the binding per atom of 12 clusters of four against free atoms moved by at most 0.09 eV (2%). Heaped less flat moved by at most 0.11 eV (10% of its mean size), but for one case whose new search missed the lowest heap, by 2.0 eV.", "doubts": ["Some of these results are doubtful; see the notes after them."], "energies_eV": {"heaped less flat, for the whole cluster (positive if flat is lower)": {"r²SCAN+rVV10": 1.42, "RPBE": 1.15, "PBEsol": 1.42}, "binding per atom, against lone adatoms": {"r²SCAN+rVV10": 0.34, "RPBE": 0.3, "PBEsol": 0.43}, "binding of the last atom, against a lone adatom": {"r²SCAN+rVV10": 0.61, "RPBE": 0.54, "PBEsol": 0.7}, "energy per atom over the bulk metal": {"r²SCAN+rVV10": 0.81, "RPBE": 0.76, "PBEsol": 0.85}, "binding per atom, against free atoms": {"r²SCAN+rVV10": 5.18, "RPBE": 4.89, "PBEsol": 6.27}, "binding against two clusters, of 3 and 2 atoms": {"r²SCAN+rVV10": 0.89, "RPBE": 0.78, "PBEsol": 1.04}}, "agreement_on_the_sign": {"heaped less flat, for the whole cluster (positive if flat is lower)": "all 3 methods agree", "binding per atom, against lone adatoms": "all 3 methods agree"}, "structures_in_r²SCAN+rVV10": {"surface_cell_ang": [[10.84, 0.0], [5.42, 9.39]], "flat": {"shape": "planar", "raised_atoms": 0, "distances_between_neighbours_ang": [2.37, 2.41, 2.57, 2.61, 2.64, 2.65, 2.85], "each_atom's_nearest_in_the_slab_ang": ["Ir 2.51, Ir 2.53, Ir 2.70", "Ir 2.58, Ir 2.58, Ir 2.60", "Ir 2.54, Ir 2.59, Ir 2.69", "Ir 2.54, Ir 2.58, Ir 2.72", "Ir 2.50, Ir 2.53, Ir 2.66"], "heights_over_the_clean_slab's_highest_atom_but_H_ang": [2.08, 2.14, 2.12, 2.14, 2.07], "largest_move_of_a_slab_atom_but_H_ang": 0.14, "bader_charge_e": 2.39, "atoms'_Hirshfeld_moments_muB": [0.0, 0.0, 0.0, 0.0, 0.0], "moment_of_the_cell_muB": 0.0, "work_function_eV": 3.81, "binding_within_the_cluster_lifted_off_and_frozen_eV": 7.68, "binding_of_that_frozen_cluster_to_the_slab_eV": 18.19, "distance_to_its_periodic_image_ang": 5.6, "atoms_from_its_middle_ang": ["Mo -2.61 0.79 -0.03", "Mo 0.02 0.92 0.03", "Mo -1.45 -1.28 0.01", "Mo 1.40 -1.25 0.03", "Mo 2.63 0.82 -0.04"], "nearest_slab_atoms_ang": ["Ir 2.75 -0.66 -2.05", "Ir -2.76 -0.66 -2.07", "Ir 1.37 1.79 -2.00", "Ir -1.37 1.79 -1.99", "Ir -0.01 -0.62 -2.04", "Ir 4.11 1.76 -2.05", "Ir -1.37 -3.01 -2.05", "Ir -4.10 1.75 -2.05", "Ir 1.36 -3.01 -2.05"]}, "heaped": {"shape": "three-dimensional", "raised_atoms": 1, "distances_between_neighbours_ang": [2.32, 2.37, 2.38, 2.62, 2.62, 2.76, 2.94, 2.95], "each_atom's_nearest_in_the_slab_ang": ["Ir 2.52, Ir 2.58, Ir 2.78", "Ir 2.48, Ir 2.55, Ir 2.58", "Ir 2.48, Ir 2.56, Ir 2.59", "Ir 2.53, Ir 2.57, Ir 2.78", "Ir 3.83"], "heights_over_the_clean_slab's_highest_atom_but_H_ang": [2.17, 2.04, 2.05, 2.18, 3.63], "largest_move_of_a_slab_atom_but_H_ang": 0.11, "bader_charge_e": 2.24, "atoms'_Hirshfeld_moments_muB": [0.0, 0.0, 0.0, 0.0, 0.0], "moment_of_the_cell_muB": 0.0, "work_function_eV": 3.68, "binding_within_the_cluster_lifted_off_and_frozen_eV": 9.11, "binding_of_that_frozen_cluster_to_the_slab_eV": 15.35, "distance_to_its_periodic_image_ang": 7.1, "atoms_from_its_middle_ang": ["Mo 0.75 1.78 -0.24", "Mo -0.52 -1.89 -0.37", "Mo -1.89 0.50 -0.37", "Mo 1.92 -0.23 -0.24", "Mo -0.26 -0.15 1.22"], "nearest_slab_atoms_ang": ["Ir 0.81 -1.13 -2.32", "Ir -0.57 1.26 -2.33", "Ir -2.00 -1.16 -2.32", "Ir 2.16 1.24 -2.33", "Ir -0.59 -3.54 -2.36", "Ir -3.36 1.25 -2.36", "Ir 0.76 3.58 -2.35", "Ir 3.49 -1.13 -2.35"]}}, "lone_adatom": {"binding_against_the_free_atom_eV": {"r²SCAN+rVV10": 4.83, "RPBE": 4.59, "PBEsol": 5.84}, "in_r²SCAN+rVV10": {"each_atom's_nearest_in_the_slab_ang": ["Ir 2.35, Ir 2.35, Ir 2.35"], "heights_over_the_clean_slab's_highest_atom_but_H_ang": [1.75], "largest_move_of_a_slab_atom_but_H_ang": 0.17, "bader_charge_e": 0.83, "atoms'_Hirshfeld_moments_muB": [0.0], "moment_of_the_cell_muB": 0.0, "work_function_eV": 4.55}}, "free_atom's_unpaired_electrons": {"r²SCAN+rVV10": 6.0, "RPBE": 6.0, "PBEsol": 6.0}, "bulk_metal_cohesive_energy_eV": {"r²SCAN+rVV10": 5.99, "RPBE": 5.65, "PBEsol": 7.12}, "clean_slab_in_r²SCAN+rVV10": {"work_function_eV": 5.57}, "other_runs": "Those of the lone adatom, the clean slab and the other references are in this pair's record of two atoms, and each smaller cluster's in its own.", "notes_on_the_results": {"doubts": ["With 4 Mo a reacted structure lies lower in r²SCAN+rVV10, so the intact ones that the energies use are only metastable."]}, "run_times": ["search for a cluster's structures on the learned potential PET-MAD-S v1.6.0 (69 atoms): 557 s on 8 vCPUs (AMD EPYC).", "search for a cluster's structures on the learned potential PET-OMat-S v1.0.0 (69 atoms): 232 s on 8 vCPUs (Intel Xeon).", "r²SCAN+rVV10 points of a first look at a cluster (first steps chosen on PET-MAD-S v1.6.0, corrected to them), in the DFT code, 11 runs (69 atoms): 409 to 860 s each on 8 vCPUs (AMD EPYC, Intel Xeon).", "r²SCAN+rVV10 points of a first look at a cluster (first steps chosen on PET-OMat-S v1.0.0, corrected to them), in the DFT code, 8 runs (69 atoms): 338 to 1,951 s each on 8 vCPUs (AMD EPYC, Intel Xeon).", "r²SCAN+rVV10 points that relax a cluster (first steps chosen on PET-MAD-S v1.6.0, corrected to them), in the DFT code, 3 runs (69 atoms): 73 to 209 s each on 8 vCPUs (AMD EPYC, Intel Xeon).", "r²SCAN+rVV10 points that relax a cluster (first steps chosen on PET-OMat-S v1.0.0, corrected to them), in the DFT code (69 atoms): 869 s on 8 vCPUs (Intel Xeon).", "r²SCAN+rVV10 points that relax a cluster, with the search for lower states (first steps chosen on PET-MAD-S v1.6.0, corrected to them), in the DFT code, 2 runs (69 atoms): 1,539 to 1,687 s each on 16 vCPUs (AMD EPYC, Intel Xeon).", "r²SCAN+rVV10 points that relax a cluster, with the search for lower states (first steps chosen on PET-OMat-S v1.0.0, corrected to them), in the DFT code (69 atoms): 2,004 s on 16 vCPUs (Intel Xeon).", "RPBE points that relax a cluster, with the search for lower states (first steps chosen on PET-MAD-S v1.6.0, corrected to them), in the DFT code (69 atoms): 334 s on 16 vCPUs (AMD EPYC).", "PBEsol points that relax a cluster, with the search for lower states (first steps chosen on PET-MAD-S v1.6.0, corrected to them), in the DFT code (69 atoms): 351 s on 16 vCPUs (Intel Xeon).", "r²SCAN+rVV10 single points of a cluster lifted off its slab, with the search for lower states, in the DFT code, 2 runs (5 atoms): 398 to 447 s each on 8 vCPUs (AMD EPYC).", "RPBE points that relax a cluster, with the search for lower states (first steps chosen on PET-OMat-S v1.0.0, corrected to them), in the DFT code (69 atoms): 362 s on 16 vCPUs (AMD EPYC).", "PBEsol points that relax a cluster, with the search for lower states (first steps chosen on PET-OMat-S v1.0.0, corrected to them), in the DFT code (69 atoms): 634 s on 16 vCPUs (Intel Xeon)."]}